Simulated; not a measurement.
{"subject": "Diffusion of the Al vacancy along the Σ3 (112)[1-10] symmetric tilt boundary of Al3Sc (L12)", "series": ["Vacancies, alone or with a guest, diffusing along the Σ3 (112)[1-10] symmetric tilt boundary of Al3Sc (L12), in which the moving element changes", "Diffusion of the Al vacancy along grain boundaries of Al3Sc (L12), in which the boundary changes"], "method": "Plane-wave PAW r²SCAN, at a cutoff of 330 eV, with no spin–orbit coupling, zero-point energy, tunnelling or entropy. The periodic cell has 240 sites and one defect, 13.6 Å from its images. Its size is fixed, as are the atoms at its second boundary, 12.8 Å away. The perfect crystal's cell has 108 sites, and meshes that are about as dense. A learned potential proposed the defect's forms and the hops between them, some of several atoms at once, within about 4.5 Å of the boundary. An optimiser of ours then relaxed on r²SCAN's forces the forms that might be lowest, and the forms and saddles of the lowest routes, aiming at 0.03 eV/Å, on 2 k-points and with a Gaussian smearing of 0.25 eV. Those runs had no spin. Each relaxed hop was traced from end to end, in steps that move no atom by more than about 1 Å, so a short one may have no points but its ends and its top. No frequencies were calculated. Each energy is a single point on 15 k-points, with a search for lower electronic states, extrapolated from a smearing of 0.15 eV. There the program solves a few k-points and interpolates to the rest, and the search's trials take a coarser mesh. The other methods are such single points on r²SCAN's deciding structures, on 15 k-points, scaled to their own volume of Al3Sc: PBEsol (300 eV, lengths × 0.9961) and RPBE (300 eV, lengths × 1.0128). Lengths, charges and moments are r²SCAN's. A route is a chain of hops that carries the defect on without end, at least partly along the named direction, and its migration barrier is its highest point over that defect's lowest form. Either element could hop into the vacancy, making antisites near it (up to three in the search's starts), so the defect is any such group that lacks one Al atom, and it travels whole. Routes that need a second vacancy are left out. The clean boundary has the crystal's composition, and a strongly bound defect may mean that a real one doesn't. Each migration barrier counts from the lowest state in its own cell, so where the boundary binds the mover it can have a higher one than the crystal and still carry more.", "known_errors": "In random cases without a gap, a second search, twice as hard and on another potential, changed the easiest direction's value by 0.03 eV on average (2% of the mean value), and by over 0.1 eV in 4 of 32, and the other direction's by 0.02 eV on average (1% of the mean value), and by over 0.1 eV in 3 of 32. In tests, mostly of metals' grain boundaries, a new search in a cell of about twice the area changed the easiest direction's value by 0.15 eV on average (8% of the mean value), and by over 0.1 eV in 7 of 12, and the other direction's by 0.13 eV on average (6% of the mean value), and by over 0.1 eV in 3 of 11. One ordered boundary or interface at 0 K isn't a real one, which is more disordered and has many routes. ", "lab_check": "Too few measurements could be compared to pass or fail our migration barriers in conducting compounds. The mean error of r²SCAN was 1.56 eV for 3 loosely measured activation energies of guests in films of TiN (205% of their size, with all of ours too high). Such measurements disagree widely, and a film may have open gaps between its grains.", "clean_boundary": {"method": "r²SCAN", "crystal": "L12", "sigma": 3, "disorientation_deg": 60.0, "energy_J_m2": 0.94, "excess_volume_A": 0.29, "roomiest_hole_radius_A": 2.17, "roomiest_hole_radius_in_the_bulk_A": 2.04, "repeat_in_coincidence_cells": 2, "found_by": "A search of 9,263 trials on interatomic potentials, ranked by the learned PET-MAD, varied the grains' slide, the boundary's number of atoms and its repeat, at the crystal's composition. r²SCAN relaxed the lowest candidates, and this is the lowest of those that ended soundly, or the simplest that ties with it. Another form lies within 3% of its energy.", "parted_faces": "That work of separation is to the faces that its cut leaves. "}, "in_the_perfect_crystal": [{"defect": "the Al vacancy", "searched": {"PET-MAD": {"starts": 78, "forms": 46, "paths": 24}, "r²SCAN": {"forms": 7, "paths": 1}}, "forms": [{"form": "A", "emptiest_Al_site_before_it_was_emptied": {"neighbours_A": {"Sc": [2.89, 2.89, 2.89, 2.89], "Al": [2.89, 2.89, 2.89, 2.89, 2.89, 2.89, 2.89, 2.89]}, "next_atom_beyond_those_A": 4.09, "Voronoi_volume_A3": 17.1}, "nearest_atom_to_that_site_now_A": 2.86, "over_the_lowest_form_eV": {"r²SCAN": 0.0}}, {"form": "B", "antisites": ["Sc on Al, 2.9 Å from the empty site"], "element_of_the_empty_site": "Sc", "emptiest_Sc_site_before_it_was_emptied": {"neighbours_A": {"Al": [2.89, 2.89, 2.89, 2.89, 2.89, 2.89, 2.89, 2.89, 2.89, 2.89, 2.89, 2.89]}, "next_atom_beyond_those_A": 4.09, "Voronoi_volume_A3": 17.1}, "nearest_atom_to_that_site_now_A": 2.6, "over_the_lowest_form_eV": {"r²SCAN": 1.49}}, {"form": "C", "antisites": ["Sc on Al, 5.0 Å from the empty site"], "element_of_the_empty_site": "Sc", "emptiest_Sc_site_before_it_was_emptied": {"neighbours_A": {"Al": [2.89, 2.89, 2.89, 2.89, 2.89, 2.89, 2.89, 2.89, 2.89, 2.89, 2.89, 2.89]}, "next_atom_beyond_those_A": 4.09, "Voronoi_volume_A3": 17.1}, "nearest_atom_to_that_site_now_A": 2.81, "over_the_lowest_form_eV": {"r²SCAN": 1.73}}, {"form": "D", "antisites": ["Al on Sc, 2.9 Å from the empty site", "Sc on Al, 5.8 Å from the empty site"], "element_of_the_empty_site": "Al", "emptiest_Al_site_before_it_was_emptied": {"neighbours_A": {"Sc": [2.89, 2.89, 2.89, 2.89], "Al": [2.89, 2.89, 2.89, 2.89, 2.89, 2.89, 2.89, 2.89]}, "next_atom_beyond_those_A": 4.09, "Voronoi_volume_A3": 17.1}, "nearest_atom_to_that_site_now_A": 2.59, "over_the_lowest_form_eV": {"r²SCAN": 2.68}}, {"form": "E", "antisites": ["Al on Sc, 2.9 Å from the empty site", "Sc on Al, 2.9 Å from the empty site"], "element_of_the_empty_site": "Al", "emptiest_Al_site_before_it_was_emptied": {"neighbours_A": {"Sc": [2.89, 2.89, 2.89, 2.89], "Al": [2.89, 2.89, 2.89, 2.89, 2.89, 2.89, 2.89, 2.89]}, "next_atom_beyond_those_A": 4.09, "Voronoi_volume_A3": 17.1}, "nearest_atom_to_that_site_now_A": 2.3, "over_the_lowest_form_eV": {"r²SCAN": 2.73}}, {"form": "F", "antisites": ["Al on Sc, 2.9 Å from the empty site", "Sc on Al, 4.1 Å from the empty site"], "element_of_the_empty_site": "Al", "emptiest_Al_site_before_it_was_emptied": {"neighbours_A": {"Sc": [2.89, 2.89, 2.89, 2.89], "Al": [2.89, 2.89, 2.89, 2.89, 2.89, 2.89, 2.89, 2.89]}, "next_atom_beyond_those_A": 4.09, "Voronoi_volume_A3": 17.1}, "nearest_atom_to_that_site_now_A": 2.45, "over_the_lowest_form_eV": {"r²SCAN": 2.78}}, {"form": "G", "antisites": ["Al on Sc, 2.9 Å from the empty site", "Sc on Al, 5.0 Å from the empty site"], "element_of_the_empty_site": "Al", "emptiest_Al_site_before_it_was_emptied": {"neighbours_A": {"Sc": [2.89, 2.89, 2.89, 2.89], "Al": [2.89, 2.89, 2.89, 2.89, 2.89, 2.89, 2.89, 2.89]}, "next_atom_beyond_those_A": 4.09, "Voronoi_volume_A3": 17.1}, "nearest_atom_to_that_site_now_A": 2.51, "over_the_lowest_form_eV": {"r²SCAN": 2.91}}], "main_hops": [{"hop": 1, "between_forms": ["A", "A"], "atoms_that_move_A": [["Al", 2.83]], "Al_at_the_top": {"neighbours_A": {"Al": [2.54, 2.54, 2.95, 2.95], "Sc": [2.77, 2.77]}, "next_atom_beyond_those_A": 3.44, "Voronoi_volume_A3": 21.6, "Bader_charge_e": -0.72}, "top_over_its_two_ends_eV": {"r²SCAN": [1.05, 1.05]}, "top_over_the_lowest_form_eV": {"r²SCAN": 1.05}}], "lowest_route_in_any_direction": {"hops_in_a_repeat": 2, "repeat_A": 4.09, "highest_hop": 1, "migration_barrier_eV": {"r²SCAN": 1.05, "PBEsol": 0.99, "RPBE": 0.91}}}], "at_the_boundary": [{"defect": "the Al vacancy", "searched": {"PET-MAD": {"starts": 804, "forms": 271, "paths": 217}, "r²SCAN": {"forms": 10, "paths": 5, "further_tops_looked_at": 6}}, "forms": [{"form": "A", "atoms_between_sites": ["Sc"], "element_of_the_empty_site": "Sc", "emptiest_Sc_site_before_it_was_emptied": {"height_A": 0.86, "neighbours_A": {"Al": [2.82, 2.84, 2.92, 2.92, 2.93, 2.95, 2.98, 3.02, 3.08, 3.11], "Sc": [3.05]}, "next_atom_beyond_those_A": 3.48, "Voronoi_volume_A3": 19.2}, "nearest_atom_to_that_site_now_A": 2.76, "over_the_lowest_form_eV": {"r²SCAN": 0.0}}, {"form": "B", "emptiest_Al_site_before_it_was_emptied": {"height_A": 0.87, "neighbours_A": {"Sc": [2.82, 2.82, 3.1], "Al": [2.84, 2.84, 2.9, 2.9, 2.98, 2.98, 3.04, 3.04]}, "next_atom_beyond_those_A": 3.5, "Voronoi_volume_A3": 18.5}, "nearest_atom_to_that_site_now_A": 2.73, "over_the_lowest_form_eV": {"r²SCAN": 0.03}}, {"form": "C", "atoms_between_sites": ["Sc"], "element_of_the_empty_site": "Sc", "emptiest_Sc_site_before_it_was_emptied": {"height_A": 0.12, "neighbours_A": {"Al": [2.88, 2.88, 2.88, 2.88, 2.96, 2.96, 3.18, 3.18, 3.18, 3.58, 3.58], "Sc": [3.05, 3.05, 3.56]}, "next_atom_beyond_those_A": 4.13, "Voronoi_volume_A3": 19.8}, "nearest_atom_to_that_site_now_A": 2.78, "over_the_lowest_form_eV": {"r²SCAN": 0.04}}, {"form": "D", "emptiest_Al_site_before_it_was_emptied": {"height_A": 0.35, "neighbours_A": {"Al": [2.67, 2.78, 2.78, 2.82, 2.85, 2.9, 2.91], "Sc": [2.77, 2.79, 2.84]}, "next_atom_beyond_those_A": 3.46, "Voronoi_volume_A3": 17.1}, "nearest_atom_to_that_site_now_A": 2.51, "over_the_lowest_form_eV": {"r²SCAN": 0.1}}, {"form": "E", "emptiest_Al_site_before_it_was_emptied": {"height_A": 0.35, "neighbours_A": {"Al": [2.67, 2.78, 2.78, 2.82, 2.85, 2.9, 2.91], "Sc": [2.77, 2.79, 2.84]}, "next_atom_beyond_those_A": 3.46, "Voronoi_volume_A3": 17.1}, "nearest_atom_to_that_site_now_A": 2.59, "over_the_lowest_form_eV": {"r²SCAN": 0.13}}, {"form": "F", "emptiest_Al_site_before_it_was_emptied": {"height_A": 0.42, "neighbours_A": {"Al": [2.72, 2.72, 2.73, 2.76, 2.91, 2.97], "Sc": [2.76, 2.79, 2.88, 2.93]}, "next_atom_beyond_those_A": 3.67, "Voronoi_volume_A3": 17.3}, "nearest_atom_to_that_site_now_A": 2.56, "over_the_lowest_form_eV": {"r²SCAN": 0.15}}, {"form": "G", "emptiest_Al_site_before_it_was_emptied": {"height_A": 1.86, "neighbours_A": {"Al": [2.76, 2.78, 2.81, 2.84, 2.84, 2.86, 2.93, 2.99], "Sc": [2.91, 2.91, 2.92]}, "next_atom_beyond_those_A": 3.93, "Voronoi_volume_A3": 17.4}, "nearest_atom_to_that_site_now_A": 2.64, "over_the_lowest_form_eV": {"r²SCAN": 0.32}}, {"form": "H", "emptiest_Al_site_before_it_was_emptied": {"height_A": 0.42, "neighbours_A": {"Al": [2.72, 2.72, 2.73, 2.76, 2.91, 2.97], "Sc": [2.76, 2.79, 2.88, 2.93]}, "next_atom_beyond_those_A": 3.67, "Voronoi_volume_A3": 17.3}, "nearest_atom_to_that_site_now_A": 1.77, "host_atoms_well_off_their_sites": 1, "over_the_lowest_form_eV": {"r²SCAN": 0.78}}], "main_hops": [{"hop": 1, "between_forms": ["E", "G"], "atoms_that_move_A": [["Al", 2.57]], "Al_at_the_top": {"height_A": 0.91, "neighbours_A": {"Al": [2.56, 2.61, 2.81, 3.04], "Sc": [2.9, 3.08]}, "next_atom_beyond_those_A": 3.25, "Voronoi_volume_A3": 21.8}, "top_over_its_two_ends_eV": {"r²SCAN": [0.49, 0.3]}, "top_over_the_lowest_form_eV": {"r²SCAN": 0.62}}, {"hop": 2, "between_forms": ["B", "E"], "atoms_that_move_A": [["Al", 3.0]], "Al_at_the_top": {"height_A": 0.1, "neighbours_A": {"Al": [2.58, 2.59, 2.81], "Sc": [2.71, 2.93, 3.15]}, "next_atom_beyond_those_A": 3.39, "Voronoi_volume_A3": 22.3}, "top_over_its_two_ends_eV": {"r²SCAN": [0.73, 0.63]}, "top_over_the_lowest_form_eV": {"r²SCAN": 0.76}}, {"hop": 3, "between_forms": ["B", "G"], "atoms_that_move_A": [["Al", 2.77]], "Al_at_the_top": {"height_A": 1.39, "neighbours_A": {"Al": [2.52, 2.69, 2.7, 3.04, 3.04, 3.13], "Sc": [2.79]}, "next_atom_beyond_those_A": 3.38, "Voronoi_volume_A3": 22.5}, "top_over_its_two_ends_eV": {"r²SCAN": [0.83, 0.54]}, "top_over_the_lowest_form_eV": {"r²SCAN": 0.86}}, {"hop": 4, "between_forms": ["F", "H"], "atoms_that_move_A": [["Al", 1.85]], "Al_at_the_top": {"height_A": 0.22, "neighbours_A": {"Al": [2.5, 2.62, 2.63, 3.01, 3.09], "Sc": [2.71, 2.96, 3.09]}, "next_atom_beyond_those_A": 3.39, "Voronoi_volume_A3": 19.9}, "top_over_its_two_ends_eV": {"r²SCAN": [0.76, 0.13]}, "top_over_the_lowest_form_eV": {"r²SCAN": 0.91}}, {"hop": 5, "between_forms": ["E", "F"], "atoms_that_move_A": [["Al", 3.13]], "Al_at_the_top": {"height_A": 0.61, "neighbours_A": {"Al": [2.52, 2.58, 2.68, 2.91, 2.94], "Sc": [2.67, 2.95]}, "next_atom_beyond_those_A": 3.25, "Voronoi_volume_A3": 20.0}, "top_over_its_two_ends_eV": {"r²SCAN": [0.93, 0.91]}, "top_over_the_lowest_form_eV": {"r²SCAN": 1.06}}], "lowest_route_along_[1-10]": {"hops_in_a_repeat": 6, "repeat_A": {"[1-10]": 11.56, "[11-1]": 0.0}, "highest_hop": 5, "migration_barrier_eV": {"r²SCAN": 1.06, "PBEsol": 0.9, "RPBE": 0.88}}, "lowest_route_along_[11-1]": {"hops_in_a_repeat": 3, "repeat_A": {"[1-10]": 0.0, "[11-1]": 7.08}, "highest_hop": 3, "migration_barrier_eV": {"r²SCAN": 0.86, "PBEsol": 0.79, "RPBE": 0.75}}}], "result": {"in the perfect crystal": {"migration_barrier_eV": {"r²SCAN": 1.05, "PBEsol": 0.99, "RPBE": 0.91}}, "along [1-10]": {"migration_barrier_eV": {"r²SCAN": 1.06, "PBEsol": 0.9, "RPBE": 0.88}}, "along [11-1]": {"migration_barrier_eV": {"r²SCAN": 0.86, "PBEsol": 0.79, "RPBE": 0.75}}, "segregation_energy_eV_negative_if_bound": {"r²SCAN": -0.37, "PBEsol": -0.2, "RPBE": -0.19}, "easiest_top_over_the_lowest_state_in_the_perfect_crystal_eV": {"r²SCAN": 0.49, "PBEsol": 0.59, "RPBE": 0.55}, "easiest_direction_less_the_perfect_crystal_eV": {"r²SCAN": -0.19, "PBEsol": -0.2, "RPBE": -0.16}, "agreement": "The methods agree on the sign. In r²SCAN, PBEsol and RPBE the migration barrier is lower along the boundary. They span 0.04 eV, or 20% of the largest.", "with_the_segregation_energy_counted": {"about": "That difference plus the segregation energy is the change in the activation energy of the flux that this defect carries, while it's dilute and in equilibrium with the perfect crystal. A strongly bound one soon fills its sites, and then gains less. Another defect may carry more.", "easiest_direction_less_the_perfect_crystal_eV": {"r²SCAN": -0.56, "PBEsol": -0.4, "RPBE": -0.36}, "agreement": "The methods agree on the sign. In r²SCAN, PBEsol and RPBE that flux has a lower activation energy along the boundary. They span 0.20 eV, or 36% of the largest."}, "log10_rates": {"about": "The common logarithm of (kT/h) exp(−E/kT), per second, with that migration barrier as E. The prefactor is assumed, and entropies and correlation are left out, so it may be off by a few powers of ten. It's for a defect that is already there.", "at_100_C": {"easiest direction": {"r²SCAN": 1.3, "PBEsol": 2.2, "RPBE": 2.8, "spread": 1.5}, "perfect crystal": {"r²SCAN": -1.3, "PBEsol": -0.5, "RPBE": 0.6, "spread": 1.9}}, "at_400_C": {"easiest direction": {"r²SCAN": 6.7, "PBEsol": 7.2, "RPBE": 7.5, "spread": 0.8}, "perfect crystal": {"r²SCAN": 5.3, "PBEsol": 5.7, "RPBE": 6.3, "spread": 1.0}}}}, "structures": {"of": "the Al vacancy, at the boundary, relaxed in r²SCAN", "cell_A": [[11.5587, 7.0782, 0.0], [-11.5587, 7.0782, 0.0], [0.0, 0.0, 25.6101]], "boundary_at_z_A": 12.81, "symbols": "Sc Sc Sc Sc Sc Sc Sc Sc Sc Sc Al Al Al Al Al Al Al Al Al Al Al Al Al Al Al Al Al Al Al Al Al Al Al Al Al Al Al Al Al Al Sc Sc Sc Sc Sc Sc Sc Sc Sc Sc Sc Sc Sc Sc Sc Sc Sc Sc Sc Sc Sc Sc Sc Sc Sc Sc Sc Sc Sc Sc Sc Sc Sc Sc Sc Sc Sc Sc Sc Sc Sc Sc Sc Sc Sc Sc Sc Sc Sc Sc Al Al Al Al Al Al Al Al Al Al Al Al Al Al Al Al Al Al Al Al Al Al Al Al Al Al Al Al Al Al Al Al Al Al Al Al Al Al Al Al Al Al Al Al Al Al Al Al Al Al Al Al Al Al Al Al Al Al Al Al Al Al Al Al Al Al Al Al Al Al Al Al Al Al Al Al Al Al Al Al Al Al Al Al Al Al Al Al Al Al Al Al Al Al Al Al Al Al Al Al Al Al Al Al Al Al Al Al Al Al Al Al Al Al Al Al Al Al Al Al Al Al Al Al Al Al Al Al Al Al Al Al Al Al Al Al Al Al Al Al Al Al Al Al Al Al Al Al Al", "lowest_form_A": [[0.0, 2.24, 0.12], [2.96, 2.21, 0.86], [8.6, 2.21, 0.86], [2.88, 4.8, 23.65], [8.68, 4.8, 23.65], [0.0, 9.32, 0.12], [2.96, 9.29, 0.86], [8.6, 9.29, 0.86], [2.88, 11.88, 23.65], [8.68, 11.88, 23.65], [4.39, 4.61, 0.35], [7.17, 4.61, 0.35], [1.48, 4.7, 0.42], [10.07, 4.7, 0.42], [5.78, 2.12, 0.87], [1.39, 7.02, 1.83], [10.17, 7.02, 1.83], [7.18, 6.94, 1.86], [4.37, 6.94, 1.86], [5.78, 4.84, 23.7], [0.0, 4.73, 23.75], [10.0, 0.05, 24.72], [7.21, 0.09, 24.72], [4.35, 0.09, 24.72], [1.56, 0.05, 24.72], [4.39, 11.69, 0.35], [7.17, 11.69, 0.35], [1.48, 11.78, 0.42], [10.07, 11.78, 0.42], [5.78, 9.2, 0.87], [1.39, 14.1, 1.83], [10.17, 14.1, 1.83], [7.18, 14.02, 1.86], [4.37, 14.02, 1.86], [5.78, 11.91, 23.7], [0.0, 11.81, 23.75], [10.0, 7.13, 24.72], [7.21, 7.17, 24.72], [4.35, 7.17, 24.72], [1.56, 7.13, 24.72], [5.78, 4.57, 2.78], [-0.0, 4.62, 2.78], [8.68, 6.98, 4.35], [2.88, 6.98, 4.35], [0.0, 2.28, 5.98], [5.78, 2.26, 6.0], [2.89, 4.65, 7.71], [8.67, 4.64, 7.76], [5.78, 6.99, 9.33], [-0.02, 7.01, 9.38], [8.65, 2.33, 10.9], [2.89, 2.33, 10.88], [0.16, 4.83, 12.95], [8.64, 4.84, 13.64], [5.62, 4.83, 12.93], [5.77, 2.43, 15.63], [-0.0, 2.42, 15.61], [2.88, 0.08, 17.18], [8.69, 0.08, 17.17], [0.0, 4.8, 18.78], [5.78, 4.82, 18.78], [8.66, 2.46, 20.57], [2.89, 2.46, 20.57], [5.78, 0.12, 22.15], [-0.0, 0.09, 22.21], [5.78, 11.65, 2.78], [0.0, 11.7, 2.78], [8.67, 14.06, 4.36], [2.89, 14.06, 4.36], [-0.0, 9.36, 5.98], [5.78, 9.35, 5.99], [2.89, 11.72, 7.76], [8.67, 11.72, 7.77], [5.78, 14.09, 9.38], [0.02, 14.09, 9.4], [8.7, 9.37, 10.86], [2.88, 9.38, 10.85], [-0.01, 11.9, 12.91], [8.63, 11.93, 13.67], [2.96, 11.92, 13.68], [5.79, 9.57, 15.58], [0.0, 9.52, 15.6], [2.89, 7.16, 17.16], [8.65, 7.16, 17.14], [-0.0, 11.87, 18.78], [5.78, 11.89, 18.81], [8.66, 9.53, 20.57], [2.9, 9.53, 20.56], [5.78, 7.2, 22.14], [0.0, 7.17, 22.21], [8.66, 4.58, 2.74], [2.9, 4.58, 2.74], [1.42, 2.23, 3.4], [10.14, 2.23, 3.4], [7.22, 2.21, 3.47], [4.34, 2.21, 3.47], [-0.0, 7.0, 4.35], [5.78, 6.98, 4.35], [1.44, 4.64, 5.21], [10.12, 4.64, 5.22], [7.23, 4.63, 5.22], [4.34, 4.63, 5.22], [8.67, 2.28, 6.0], [2.89, 2.28, 5.99], [4.33, 6.99, 6.84], [7.23, 6.99, 6.85], [10.13, 6.99, 6.86], [1.43, 7.0, 6.85], [-0.0, 4.64, 7.74], [5.78, 4.63, 7.74], [7.22, 2.27, 8.5], [4.33, 2.27, 8.49], [10.11, 2.28, 8.5], [1.44, 2.28, 8.48], [8.68, 6.99, 9.37], [2.88, 7.0, 9.34], [1.46, 4.72, 10.26], [10.09, 4.72, 10.35], [7.23, 4.72, 10.36], [4.31, 4.71, 10.26], [5.75, 2.37, 10.97], [0.03, 2.38, 10.97], [1.5, 7.1, 11.88], [4.29, 7.1, 11.86], [7.26, 7.04, 11.88], [10.05, 7.06, 11.9], [7.19, 2.37, 13.26], [4.27, 2.32, 13.27], [10.1, 2.34, 13.25], [1.51, 2.33, 13.27], [10.22, 0.02, 14.64], [1.38, 0.01, 14.64], [4.37, 0.06, 14.7], [7.2, 0.08, 14.7], [2.89, 2.52, 15.59], [8.66, 2.48, 15.58], [10.13, 4.84, 16.21], [1.45, 4.83, 16.16], [4.32, 4.84, 16.13], [7.17, 4.84, 16.19], [-0.01, 0.06, 17.16], [5.78, 0.07, 17.18], [10.12, 2.43, 18.04], [1.43, 2.42, 18.05], [4.33, 2.43, 18.05], [7.23, 2.44, 18.05], [2.89, 4.8, 18.76], [8.67, 4.8, 18.78], [7.24, 0.1, 19.67], [4.33, 0.1, 19.68], [1.43, 0.09, 19.68], [10.13, 0.09, 19.68], [-0.0, 2.44, 20.56], [5.78, 2.47, 20.56], [4.33, 4.84, 21.27], [7.23, 4.85, 21.27], [1.44, 4.82, 21.28], [10.12, 4.82, 21.28], [2.9, 0.12, 22.19], [8.66, 0.12, 22.19], [10.06, 2.38, 23.18], [1.49, 2.38, 23.18], [4.36, 2.41, 23.28], [7.2, 2.42, 23.29], [8.66, 11.66, 2.75], [2.9, 11.66, 2.75], [1.42, 9.31, 3.4], [10.14, 9.31, 3.41], [7.22, 9.29, 3.47], [4.34, 9.29, 3.46], [0.0, 14.08, 4.35], [5.78, 14.06, 4.36], [1.45, 11.72, 5.22], [10.11, 11.72, 5.22], [7.22, 11.72, 5.24], [4.34, 11.72, 5.23], [8.68, 9.36, 5.99], [2.88, 9.36, 5.98], [4.34, 14.06, 6.88], [7.22, 14.06, 6.88], [10.11, 14.07, 6.87], [1.45, 14.07, 6.87], [0.0, 11.72, 7.75], [5.78, 11.71, 7.77], [7.24, 9.33, 8.47], [4.33, 9.34, 8.46], [10.14, 9.35, 8.48], [1.43, 9.36, 8.47], [8.65, 14.07, 9.41], [2.91, 14.07, 9.39], [1.5, 11.79, 10.36], [10.08, 11.8, 10.39], [7.21, 11.77, 10.49], [4.37, 11.77, 10.47], [5.79, 9.37, 10.88], [-0.0, 9.44, 10.95], [1.57, 14.1, 11.92], [4.34, 14.06, 11.95], [7.22, 14.08, 11.95], [10.01, 14.1, 11.92], [7.19, 9.53, 13.17], [4.39, 9.54, 13.17], [10.11, 9.48, 13.24], [1.48, 9.46, 13.23], [5.79, 12.01, 13.69], [10.16, 7.12, 14.62], [1.44, 7.09, 14.6], [4.36, 7.12, 14.58], [7.12, 7.13, 14.61], [2.91, 9.52, 15.53], [8.66, 9.55, 15.54], [10.17, 11.9, 16.21], [1.42, 11.9, 16.22], [4.34, 11.91, 16.3], [7.24, 11.92, 16.29], [0.02, 7.14, 17.15], [5.77, 7.16, 17.13], [10.11, 9.51, 18.03], [1.45, 9.51, 18.03], [4.34, 9.52, 18.02], [7.23, 9.52, 18.03], [2.88, 11.88, 18.8], [8.68, 11.88, 18.8], [7.23, 7.18, 19.65], [4.33, 7.18, 19.65], [1.44, 7.16, 19.67], [10.11, 7.17, 19.67], [0.0, 9.52, 20.56], [5.78, 9.54, 20.55], [4.33, 11.92, 21.28], [7.23, 11.92, 21.28], [1.43, 11.9, 21.29], [10.13, 11.9, 21.29], [2.9, 7.19, 22.18], [8.65, 7.2, 22.18], [10.06, 9.46, 23.18], [1.49, 9.46, 23.18], [4.36, 9.49, 23.28], [7.2, 9.49, 23.28]], "top_of_the_easiest_route_A": [[0.0, 2.24, 0.12], [2.96, 2.21, 0.86], [8.6, 2.21, 0.86], [2.88, 4.8, 23.65], [8.68, 4.8, 23.65], [0.0, 9.32, 0.12], [2.96, 9.29, 0.86], [8.6, 9.29, 0.86], [2.88, 11.88, 23.65], [8.68, 11.88, 23.65], [4.39, 4.61, 0.35], [7.17, 4.61, 0.35], [1.48, 4.7, 0.42], [10.07, 4.7, 0.42], [5.78, 2.12, 0.87], [1.39, 7.02, 1.83], [10.17, 7.02, 1.83], [7.18, 6.94, 1.86], [4.37, 6.94, 1.86], [5.78, 4.84, 23.7], [0.0, 4.73, 23.75], [10.0, 0.05, 24.72], [7.21, 0.09, 24.72], [4.35, 0.09, 24.72], [1.56, 0.05, 24.72], [4.39, 11.69, 0.35], [7.17, 11.69, 0.35], [1.48, 11.78, 0.42], [10.07, 11.78, 0.42], [5.78, 9.2, 0.87], [1.39, 14.1, 1.83], [10.17, 14.1, 1.83], [7.18, 14.02, 1.86], [4.37, 14.02, 1.86], [5.78, 11.91, 23.7], [0.0, 11.81, 23.75], [10.0, 7.13, 24.72], [7.21, 7.17, 24.72], [4.35, 7.17, 24.72], [1.56, 7.13, 24.72], [5.78, 4.56, 2.78], [0.0, 4.62, 2.78], [8.68, 6.96, 4.35], [2.89, 6.96, 4.36], [0.01, 2.26, 5.98], [5.79, 2.23, 6.0], [2.9, 4.61, 7.76], [8.68, 4.61, 7.74], [5.79, 6.95, 9.31], [0.01, 6.98, 9.41], [8.68, 2.28, 10.86], [2.9, 2.28, 10.86], [0.03, 4.83, 12.94], [8.62, 4.84, 13.62], [3.07, 4.88, 13.66], [5.78, 2.52, 15.6], [0.02, 2.46, 15.58], [2.88, 0.12, 17.16], [8.67, 0.12, 17.16], [-0.01, 4.82, 18.78], [5.77, 4.85, 18.81], [8.66, 2.47, 20.57], [2.88, 2.47, 20.58], [5.78, 0.13, 22.14], [-0.0, 0.1, 22.21], [5.78, 11.64, 2.78], [0.0, 11.69, 2.78], [8.68, 14.04, 4.36], [2.89, 14.04, 4.36], [0.01, 9.33, 5.98], [5.79, 9.32, 6.0], [2.9, 11.69, 7.77], [8.68, 11.69, 7.77], [5.79, 14.02, 9.34], [0.02, 14.06, 9.4], [8.69, 9.33, 10.86], [2.91, 9.34, 10.86], [0.01, 11.9, 12.92], [8.6, 11.91, 13.64], [2.96, 11.95, 13.67], [5.76, 9.59, 15.58], [-0.02, 9.55, 15.59], [2.84, 7.21, 17.2], [8.65, 7.2, 17.13], [-0.01, 11.91, 18.78], [5.78, 11.92, 18.8], [8.66, 9.55, 20.56], [2.88, 9.55, 20.57], [5.78, 7.21, 22.14], [-0.0, 7.18, 22.22], [8.66, 4.57, 2.74], [2.9, 4.57, 2.74], [1.43, 2.22, 3.41], [10.14, 2.22, 3.41], [7.23, 2.2, 3.47], [4.34, 2.2, 3.47], [0.01, 6.98, 4.35], [5.78, 6.96, 4.35], [1.45, 4.62, 5.22], [10.12, 4.62, 5.22], [7.23, 4.61, 5.22], [4.34, 4.61, 5.23], [8.69, 2.25, 5.98], [2.89, 2.25, 5.99], [4.34, 6.96, 6.85], [7.24, 6.95, 6.85], [10.13, 6.97, 6.86], [1.45, 6.96, 6.87], [0.01, 4.61, 7.75], [5.79, 4.59, 7.74], [7.24, 2.22, 8.47], [4.34, 2.22, 8.47], [10.14, 2.24, 8.48], [1.44, 2.24, 8.48], [8.67, 6.95, 9.36], [2.91, 6.96, 9.38], [1.5, 4.69, 10.36], [10.08, 4.69, 10.36], [7.22, 4.65, 10.38], [4.36, 4.68, 10.44], [5.79, 2.28, 10.89], [0.02, 2.34, 10.96], [1.6, 7.02, 11.92], [4.4, 7.0, 11.92], [7.24, 6.94, 11.87], [10.02, 7.02, 11.91], [7.16, 2.42, 13.18], [4.41, 2.39, 13.17], [10.09, 2.36, 13.22], [1.52, 2.39, 13.22], [10.15, 0.04, 14.63], [1.4, 0.06, 14.63], [4.38, 0.12, 14.68], [7.19, 0.12, 14.67], [2.92, 2.53, 15.55], [8.65, 2.5, 15.54], [10.11, 4.88, 16.2], [1.43, 4.86, 16.21], [4.33, 4.9, 16.3], [7.27, 4.84, 16.32], [-0.01, 0.1, 17.16], [5.78, 0.12, 17.17], [10.1, 2.46, 18.03], [1.44, 2.46, 18.03], [4.33, 2.47, 18.04], [7.22, 2.47, 18.04], [2.87, 4.82, 18.8], [8.67, 4.84, 18.8], [7.23, 0.12, 19.67], [4.32, 0.12, 19.67], [1.43, 0.11, 19.68], [10.11, 0.11, 19.68], [-0.01, 2.46, 20.55], [5.77, 2.49, 20.56], [4.32, 4.86, 21.28], [7.22, 4.86, 21.28], [1.42, 4.83, 21.29], [10.12, 4.84, 21.28], [2.9, 0.12, 22.19], [8.65, 0.12, 22.19], [10.06, 2.38, 23.18], [1.49, 2.38, 23.18], [4.36, 2.42, 23.29], [7.2, 2.42, 23.29], [8.66, 11.65, 2.74], [2.9, 11.65, 2.74], [1.43, 9.3, 3.41], [10.14, 9.3, 3.41], [7.23, 9.28, 3.47], [4.34, 9.28, 3.47], [0.01, 14.06, 4.35], [5.78, 14.04, 4.36], [1.46, 11.7, 5.22], [10.12, 11.7, 5.22], [7.23, 11.69, 5.23], [4.34, 11.69, 5.23], [8.69, 9.33, 5.99], [2.89, 9.33, 5.99], [4.34, 14.03, 6.86], [7.24, 14.03, 6.86], [10.13, 14.04, 6.87], [1.45, 14.04, 6.87], [0.02, 11.69, 7.75], [5.79, 11.67, 7.75], [7.24, 9.3, 8.47], [4.34, 9.3, 8.47], [10.14, 9.32, 8.48], [1.45, 9.32, 8.48], [8.67, 14.03, 9.4], [2.92, 14.03, 9.39], [1.51, 11.77, 10.37], [10.07, 11.77, 10.39], [7.22, 11.73, 10.5], [4.37, 11.73, 10.48], [5.81, 9.3, 10.9], [0.02, 9.42, 10.95], [1.58, 14.11, 11.92], [4.37, 14.06, 11.92], [7.22, 14.06, 11.92], [10.01, 14.1, 11.92], [7.21, 9.4, 13.21], [4.42, 9.6, 13.15], [10.1, 9.43, 13.23], [1.5, 9.44, 13.24], [5.79, 12.03, 13.68], [10.23, 7.12, 14.63], [1.34, 7.1, 14.63], [4.09, 7.38, 14.69], [6.19, 6.08, 14.2], [2.87, 9.65, 15.59], [8.65, 9.58, 15.54], [10.13, 11.92, 16.2], [1.4, 11.96, 16.21], [4.33, 11.96, 16.29], [7.22, 11.95, 16.27], [-0.02, 7.18, 17.16], [5.75, 7.17, 17.1], [10.1, 9.53, 18.02], [1.42, 9.55, 18.04], [4.32, 9.55, 18.04], [7.21, 9.54, 18.01], [2.88, 11.91, 18.79], [8.67, 11.9, 18.79], [7.22, 7.21, 19.65], [4.32, 7.21, 19.67], [1.42, 7.19, 19.69], [10.11, 7.19, 19.67], [-0.01, 9.54, 20.56], [5.77, 9.57, 20.56], [4.33, 11.94, 21.28], [7.23, 11.94, 21.28], [1.43, 11.92, 21.28], [10.12, 11.91, 21.28], [2.9, 7.2, 22.19], [8.65, 7.2, 22.18], [10.06, 9.46, 23.18], [1.49, 9.46, 23.18], [4.36, 9.49, 23.29], [7.2, 9.49, 23.29]]}, "run_times": ["search for forms and paths on the learned potential PET-MAD (239 atoms): 9,040 s on 16 vCPUs (AMD EPYC).", "r²SCAN relaxations of forms, paths and saddles in the DFT code, 20 runs (107 to 239 atoms): 98 to 820 s each on 8 vCPUs (AMD EPYC, Intel Xeon).", "search for forms and paths on the learned potential PET-MAD, 8 runs (107 to 239 atoms): 3 to 563 s each on 8 vCPUs (AMD EPYC).", "r²SCAN single point, with a search for lower electronic states, in the DFT code, 13 runs (239 atoms): 36 to 57 s each on one H200.", "PBEsol stresses of the perfect crystal, for its lattice, in the DFT code (4 atoms): 5 s on 16 vCPUs (AMD EPYC).", "PBEsol single point, with a search for lower electronic states, in the DFT code, 4 runs (239 atoms): 20 to 23 s each on one H200.", "RPBE stresses of the perfect crystal, for its lattice, in the DFT code (4 atoms): 5 s on 16 vCPUs (AMD EPYC).", "RPBE single point, with a search for lower electronic states, in the DFT code, 4 runs (239 atoms): 24 to 32 s each on one H200.", "r²SCAN single point, with a search for lower electronic states, in the DFT code (240 atoms): 1,239 s on 16 vCPUs (AMD EPYC).", "PBEsol single point, with a search for lower electronic states, in the DFT code (240 atoms): 476 s on 16 vCPUs (AMD EPYC).", "RPBE single point, with a search for lower electronic states, in the DFT code (240 atoms): 555 s on 16 vCPUs (AMD EPYC).", "r²SCAN single point, with a search for lower electronic states, in the DFT code, 9 runs (107 to 108 atoms): 149 to 561 s each on 8 vCPUs (AMD EPYC).", "PBEsol single point, with a search for lower electronic states, in the DFT code, 3 runs (107 to 108 atoms): 85 to 105 s each on 8 vCPUs (AMD EPYC).", "RPBE single point, with a search for lower electronic states, in the DFT code, 3 runs (107 to 108 atoms): 95 to 111 s each on 8 vCPUs (AMD EPYC)."]}